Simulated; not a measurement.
{"property": "segregation of a dopant, solute or vacancy to a planar fault", "host": "CdS", "host_structure": "wurtzite", "fault": "I2 stacking fault on (0 0 0 1)", "guest": "In on a site of Cd, at a charge of +1", "series": ["Guests on sites of Cd at the I2 stacking fault on (0 0 0 1) in wurtzite CdS"], "definition": "A segregation energy is that of the cell with the guest at a site, less that with it at the reference, 13.1 Å from the fault's middle. A negative one means that the fault binds the guest. The cell has a uniform background of opposite charge, and no free carriers. The record is for this charge alone, which needn't be the stable one. The fault is polar: in r²SCAN an electron's potential energy steps by −0.079 eV across it, as the height rises towards the cation face. So a positive guest lies 0.079 eV higher anywhere above the fault, until free carriers screen the step. Its energies are shifted to count from the crystal on the other side, with the repeated cell's own field taken out. Every method takes r²SCAN's step, so they agree more than they otherwise would.", "method": "r²SCAN, with plane waves and PAW, in a fixed periodic cell of 192 sites, in which the faults lie 27 Å apart and the guest 14.4 Å from its images. The learned potential PET-MAD, which knows no charge, relaxed 20 starts, with the guest or its neighbours pushed off each site. r²SCAN relaxed every atom, from each ideal site, shaken and without symmetry. The plane waves faded out smoothly about a cutoff of 390 eV, with Gaussian smearing of 0.01 eV, and energies are taken to zero width. The k-mesh was 2×2×1, shifted off Γ. The DFT code's search for lower electronic states ran on each final structure, and included magnetic ones. HSE06 and PBEsol repeated the main sites as single points on r²SCAN's structures, at 300 and 300 eV. The structures were scaled by 0.991 for PBEsol, which brings the pure host to that functional's own volume. There is no spin–orbit coupling, and no vibration or temperature. Neighbours are listed out to 3.10 Å, or to 1.22 times the nearest one's distance if that is more.", "known_errors": "No segregation energy has been checked against a measurement. Wider or longer cells moved ten guests' energies by 0.003 eV (3%) on average, and at most by 0.019. A search with about three times the starts, and harder shakes, changed one of 32 cases drawn at random by over 0.01 eV: an interstitial H, by 0.08. None of those guests had a lone pair.", "segregation_energy_on_the_site_nearest_the_fault's_middle_eV": {"r2SCAN": 0.043, "HSE06": 0.044, "PBEsol": 0.043}, "agreement": "The methods agree on the sign. They span 0.001, or 2% of their mean size.", "lowest_site_near_the_fault": {"height_ang": -2.97, "segregation_energy_eV": {"r2SCAN": 0.008, "HSE06": 0.008, "PBEsol": 0.01}}, "sites": [{"height_ang": 0.42, "segregation_energy_eV": {"r2SCAN": 0.043, "HSE06": 0.044, "PBEsol": 0.043}, "r2SCAN": {"without_the_guest": {"stacking": "cubic", "neighbours_ang": "3 S at 2.545, 1 S at 2.550", "bader_charge_e": 0.94}, "neighbours_ang": "4 S at 2.492", "move_off_the_site_ang": 0.0, "bader_charge_e": 1.36, "gap_on_a_mesh_that_misses_the_band_edges_eV": 1.98}}, {"height_ang": -2.97, "segregation_energy_eV": {"r2SCAN": 0.008, "HSE06": 0.008, "PBEsol": 0.01}, "r2SCAN": {"without_the_guest": {"stacking": "cubic", "neighbours_ang": "3 S at 2.544, 1 S at 2.550", "bader_charge_e": 0.94}, "neighbours_ang": "4 S at 2.491", "move_off_the_site_ang": 0.01, "bader_charge_e": 1.37, "gap_on_a_mesh_that_misses_the_band_edges_eV": 2.02}}, {"height_ang": 3.8, "segregation_energy_eV": {"r2SCAN": 0.075}, "r2SCAN": {"without_the_guest": {"stacking": "hexagonal", "neighbours_ang": "4 S at 2.547", "bader_charge_e": 0.94}, "neighbours_ang": "4 S at 2.492", "move_off_the_site_ang": 0.0, "bader_charge_e": 1.36, "gap_on_a_mesh_that_misses_the_band_edges_eV": 1.98}}, {"height_ang": 10.57, "segregation_energy_eV": {"r2SCAN": 0.079}, "r2SCAN": {"without_the_guest": {"stacking": "hexagonal", "neighbours_ang": "4 S at 2.546", "bader_charge_e": 0.95}, "neighbours_ang": "4 S at 2.490", "move_off_the_site_ang": 0.0, "bader_charge_e": 1.37, "gap_on_a_mesh_that_misses_the_band_edges_eV": 2.03}}, {"height_ang": -13.12, "role": "the reference", "stands_at_eV": 0.0, "r2SCAN": {"without_the_guest": {"stacking": "hexagonal", "neighbours_ang": "4 S at 2.546", "bader_charge_e": 0.95}, "neighbours_ang": "4 S at 2.490", "move_off_the_site_ang": 0.01, "bader_charge_e": 1.37, "gap_on_a_mesh_that_misses_the_band_edges_eV": 2.06}}], "clean_fault_r2SCAN": {"energy_mJ_per_m2": 12.5, "expansion_along_the_normal_ang": 0.011, "volume_for_each_site_ang3": 25.41}, "perfect_crystal_r2SCAN": {"space_group": "P6_3mc (186)", "unstrained_cell_to_which_the_indices_refer": {"a_ang": 4.164, "b_ang": 4.164, "c_ang": 6.765, "alpha": 90.0, "beta": 90.0, "gamma": 120.0}, "bulk_modulus_at_fixed_shape_and_sites_GPa": 60, "unstrained_gap_eV": 1.64}, "structures_r2SCAN": {"about": "The atoms are those nearest the guest, in Å from it, with z along the fault's normal.", "cell_ang": [[12.492, -7.212, 0.0], [0.0, 14.424, 0.0], [-2.082, -1.202, 27.071]], "at_a_height_of_0.42_ang": ["In 0.000 0.000 0.000", "S 0.002 0.002 2.491", "S -2.036 -1.176 -0.824", "S 0.001 2.352 -0.823", "S 2.037 -1.175 -0.823", "Cd 0.003 -2.443 3.397", "Cd -2.116 1.225 3.398", "Cd 0.002 2.394 -3.438", "Cd 2.121 1.225 3.398", "Cd -2.071 -1.197 -3.440", "Cd 2.074 -1.196 -3.439", "Cd -4.191 0.027 0.014", "Cd 2.074 -3.643 0.015", "Cd -2.118 3.618 0.015", "Cd 2.120 3.617 0.015", "Cd 4.193 0.027 0.015", "Cd -2.072 -3.645 0.014"], "at_the_reference": ["In 0.000 0.000 0.000", "S 2.037 1.176 -0.817", "S 0.000 -2.352 -0.817", "S -2.037 1.176 -0.817", "S 0.000 0.000 2.492", "Cd 2.117 1.222 3.396", "Cd 0.000 -2.445 3.396", "Cd -2.117 1.222 3.396", "Cd 2.081 1.202 -3.431", "Cd 0.000 -2.403 -3.430", "Cd -2.081 1.202 -3.431", "Cd 2.072 3.645 0.018", "Cd 4.192 -0.027 0.017", "Cd -2.120 -3.617 0.018", "Cd 2.120 -3.617 0.018", "Cd -4.193 -0.027 0.017", "Cd -2.073 3.644 0.017", "S 0.000 0.000 -4.220"]}, "run_times": ["r²SCAN relaxation of the perfect crystal, in the DFT code (4 atoms): 13 s on 8 vCPUs (AMD EPYC).", "r²SCAN relaxation of a fault, with single points of it and of the perfect crystal, in the DFT code, 2 runs (16 to 28 atoms): 48 to 84 s each on 16 vCPUs (AMD EPYC).", "a search of a guest's sites and forms on the learned potential PET-MAD (192 atoms): 69 s on 16 vCPUs (Intel Xeon).", "r²SCAN runs of the wide cell without a guest, in the DFT code, 2 runs (192 atoms): 57 to 212 s each on 16 vCPUs (AMD EPYC, Intel Xeon).", "r²SCAN relaxation and single point of a guest at one site, in the DFT code, 5 runs (192 atoms): 456 to 925 s each on 16 vCPUs (AMD EPYC, Intel Xeon).", "HSE06 single points on r²SCAN's structures, in the DFT code (192 atoms): 2,468 s on 32 vCPUs (AMD EPYC).", "PBEsol search for the perfect crystal's volume, in the DFT code (4 atoms): 5 s on 8 vCPUs (AMD EPYC).", "PBEsol single points on r²SCAN's structures, in the DFT code, 3 runs (192 atoms): 185 to 238 s each on 16 vCPUs (AMD EPYC, Intel Xeon 6975P-C)."]}